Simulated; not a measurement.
{"film": "amorphous In–Ga–Zn oxide (In:Ga:Zn = 3:1:2)", "defect": "a doubly ionised oxygen vacancy", "series": "Oxygen vacancies in whole cells of amorphous In–Ga–Zn oxides, from film to film", "method": "Plane-wave PAW DFT in our DFT code, at the one k-point (¼, ¼, ¼) and at the film's own fixed lattice. r²SCAN found the structures, with the middle of a smooth cutoff at 330 eV in the searches and then at 540 eV. HSE06, DD-PBE0 and HISS are single points at those structures, at 510 eV. DD-PBE0 has 1/ε∞ = 0.26 of exact exchange, by the film's calculated ε∞, and HISS is a double range-separated hybrid. An even number of electrons was relaxed without spin, and then tested for a lower magnetic state in r²SCAN, but not in the hybrids. \"HSE06, relaxed\" has each structure converged again in HSE06. The search alone was at the k-point (½, ½, ½). A site is named by the metals about its O in the perfect film. A vacancy's site is the O's place that is left over when all O are matched to those by the least movement. The vacancy was relaxed at every O, and again with each near O halfway into it. Further starts came from a learned potential, which relaxed nine hard shakes at every O, and annealed the 16 lowest sites for 16 ps at up to 900 K. The neutral vacancy was relaxed at every O and about the lowest ionised forms, with metals drawn together, but had no anneal of its own, which may raise the level. A neutral form counts only if it keeps its electrons, though one that gives them to the conduction band may lie lower. A minimum or a hop wasn't kept if its atoms that move over 0.5 Å (16 or more, for a neutral form) form a chain across the cell, and so join their own images. A glass can relax for good when it's disturbed. So at low or limiting minima the defect was undone and the film relaxed, and any gain of over 0.05 eV was added back there, and at each minimum that is nearer to that film than to the first. That test can miss a gain, so a low site may still owe some of its depth to one. It can also find a gain that a form hadn't taken, which puts that form too high. A vacancy's O was put back in its own place and in other holes, 24 of them for the lowest sites. Hops between those minima were then tried in rounds, the likeliest to carry the flow first, by nudged elastic bands, and each saddle was converged and relaxed down both sides. It gets the lesser of their gains, and lies no lower than either. A converged elastic band also joins its own ends, at its top, and a low one that failed to was run longer, with twice the images. A band can step over a narrow saddle or a gain, or pass through a minimum or a hop that spans the cell, and so may join its ends too low. A minimum's chain across the cell was counted from the first film. But once the search had ended, up to two refused minima of charge +2 were tested further, if they lay over 0.05 eV under the lowest and had no chain as counted from a film that had relaxed for good. Each was kept if it stayed that low after more tests for a gain, and also after allowing for its change against plain vacancies in a cell four times as large. A gain that those tests found was also added back at any kept minimum that is nearer to its film than to every earlier one. The long-range barrier is the top of the lowest way that was found from a site to its own periodic image, over the cell's lowest site, without the zero-point energy. The diffusivity D is that of one defect in equilibrium on the whole periodic network, as the mean of three axes. The search aims at the lowest way in any direction, so D is often that of one channel, which repeats from cell to cell. Rates are from harmonic transition-state theory with quantum modes and no thermal expansion, times Skodje and Truhlar's tunnelling factor for a parabolic barrier. A prefactor is one saddle's rate divided by exp(−barrier/kT), so it includes the zero-point energy, which the barrier leaves out. Every method's rate has r²SCAN's prefactor, in which any other mode within 15 cm⁻¹ of zero counts as 15. The modes are the whole cell's, at the search's settings. A site's share of the time includes its vibrations' free energy, and a rate from the lowest site counts only for that site's share. Only the sites and saddles that matter most were converged at 540 eV, and have their own hybrids and modes. The rest keep the search's energies, moved as those moved on average, though a hybrid can reorder them by a few tenths of an eV. A linear fit of ours, of the hybrids' energies to interatomic distances, then picked any further minima of charge +2 that a hybrid might put under the lowest, and up to three of those were converged too. One was passed over if it lay in another relaxed film, or if its own or a neighbour's undoing showed a gain in r²SCAN, or by that fit one of over half its depth in a hybrid. No value is the fit's. It also picked saddles to converge, where their assumed heights made a hybrid's way across seem too low or too high. A step's free energy is never taken as lower than that of either end. Where unconverged minima more than halved D in that way, the weightiest were converged too. A missed hop would make D too low, and a missed deeper site too high. A real film also has rarer and deeper sites than one cell, and other defects that trap, so fewer defects should move more slowly there. A formation energy has the Fermi level at the same method's conduction edge, with the atoms at rest, counts O from ½O₂ and H from ½H₂, and has Kumagai and Oba's correction for a charge's images, as the mean over the cell's converged structures at that charge. The level is the Fermi level at which the lowest forms that were found at the two charges tie, wherever they lie in the cell. It's counted from that edge, so one in the gap is negative. D is the vacancy's, as the net flow of O that it carries, and not a tracer's. D at the edge is for the Fermi level at the conduction edge, if the ionised vacancy freely becomes the cell's lowest neutral one, which is assumed not to move. That one's hops would raise it, and a lower neutral form would lower it. It leaves out the charge +1, and the change in vibrations between those two. In, Ga and Zn count as bonded to O within 2.65, 2.35 and 2.5 Å, and to H within 2.45, 2.2 and 2.25. A bond to O is broken or made if it passes that by 0.15 Å on both sides.", "film's_making": "The film is modelled by 7 cubic, periodic and stoichiometric cells of 168 atoms, with no surface and no hydrogen of their own. A learned potential cooled each from a melt, at 10 K/ps from 1,900 to 700 K, at no pressure. 1 more of this film's cells was dropped for beginning to crystallise. r²SCAN relaxed the cells to zero pressure, though a cube keeps a shear stress of about 1 GPa, and aged them: it put a vacancy (neutral, and +2) or a proton at each O, or a hydride beside each metal atom, relaxed, undid that and relaxed again, and kept any form that was over 0.04 eV lower with no O–O or metal–metal bond. A wider search can still find lower ones. A sputtered or ALD film isn't made so, and its structure may differ.", "known_errors": "An ionised vacancy's change fills much of so small a cell, so one cell's figures are rough. In six cells of different compositions, r²SCAN's search went on with more starts at every O, about 65% more hops and a longer anneal at 1,000 K. That found a lower way across in three, by 0.10 to 0.32 eV, and moved the barrier by 0.13 eV (root mean square; 9%) and D at 300 °C by 0.9 of a decade. In 12 cells the lowest site and the two weightiest saddles were converged again in a cell eight times as large, in r²SCAN at the lower cutoff and with no new search. The heights of 19 saddles moved by 0.27 eV (root mean square; 19% of the mean barrier), and by up to 0.8, while 5 didn't converge. None of those cells was of lowered density. A minimum that is nearer to several relaxed films than to the first takes the greatest of their gains, which may be too much. At the search's own sites every method takes r²SCAN's gain, which the lowest has in about a third of the cells. Some of a site's depth in a hybrid may be a gain of the film's that r²SCAN lacks. The remaining tests were of single hops in such films. At the full cutoff and with opposite finite differences, 12 hops' r²SCAN prefactors moved by 0.08 of a decade (root mean square; 20%), but the harmonic approximation itself wasn't tested. At the same structures, 31 r²SCAN barriers differed in VASP by 0.05 eV (root mean square; 6%). Against the RPA at the same structures, 36 barriers of defects with H were on average 12% lower in r²SCAN, and 7 to 8% in HSE06 and DD-PBE0, while HISS's scattered by 12%. For 24 of bare vacancies, the root mean square difference was 5% in HSE06 and DD-PBE0, 10% in r²SCAN and 14% in HISS.", "lab_check": "We found no measured barrier or rate that is known to be this defect's, so these values are unchecked. Models of films' anneals and transistors' drift that were built on like calculations have missed their tests against measurements.", "cell": {"name": "cell 2", "atoms": "In36 Ga12 Zn24 O96", "side_Å": 12.87, "film's_density_g/cm³": 6.19, "defects_per_cm³": "5e+20"}, "search": "712 relaxations and 630 tried hops gave 576 minima and 355 saddles that were kept. Of those, 5 sites and 11 tops were converged at 540 eV and kept, which in r²SCAN at 300 °C have 99% of the defect's time and 72% of the resistance. The main ones are given.", "lowest_sites": [{"site": "O 149 (GaZn3)", "film's_change": {"furthest_move": "Zn by 1.83 Å", "move_over_0.5_Å": "3 Zn, 3 O and 3 In", "bonds_broken": "3 In–O and 6 Zn–O", "bonds_made": "5 In–O, 1 Ga–O and 9 Zn–O"}, "over_the_lowest_eV": {"r²SCAN": 0.0, "HSE06": 0.13, "DD-PBE0": 0.13, "HISS": 0.3, "HSE06, relaxed": 0.13}, "share_of_the_defect's_time_in_r²SCAN": {"100 °C": "68%", "400 °C": "57%"}}, {"site": "O 149 (GaZn3)", "film's_change": {"furthest_move": "Zn by 1.69 Å", "move_over_0.5_Å": "3 Zn, 3 O and 1 In", "bonds_broken": "3 In–O and 3 Zn–O", "bonds_made": "3 In–O, 1 Ga–O and 6 Zn–O"}, "over_the_lowest_eV": {"r²SCAN": 0.0, "HSE06": 0.0, "DD-PBE0": 0.0, "HISS": 0.08, "HSE06, relaxed": 0.0}, "share_of_the_defect's_time_in_r²SCAN": {"100 °C": "2%", "400 °C": "2%"}}, {"site": "O 149 (GaZn3)", "film's_change": {"furthest_move": "O by 1.46 Å", "move_over_0.5_Å": "10 O, 3 Ga, 2 Zn and 2 In", "bonds_broken": "5 In–O, 3 Ga–O and 2 Zn–O", "bonds_made": "3 In–O, 3 Ga–O and 4 Zn–O"}, "over_the_lowest_eV": {"r²SCAN": 0.16, "HSE06": 0.08, "DD-PBE0": 0.07, "HISS": 0.0, "HSE06, relaxed": 0.06}, "share_of_the_defect's_time_in_r²SCAN": {"100 °C": "0%", "400 °C": "0%"}}], "lowest_way_across_in_r²SCAN": {"steps": 12, "sites": "O 76 (In2Ga), O 145 (In2Ga), O 76 (In2Ga), O 79 (InGaZn), O 76 (In2Ga)"}, "limiting_steps": [{"step": "the film rearranges about the defect", "top": "a saddle", "sites": ["InGaZn", "In2Ga"], "O_moves_Å": 1.17, "film's_change": {"furthest_move": "In by 1.40 Å", "move_over_0.5_Å": "2 In, 4 O and 1 Ga", "bonds_broken": "4 In–O and 1 Ga–O", "bonds_made": "4 In–O and 2 Ga–O"}, "moving_O's_metals": "Ga at 1.80 Å (4 O), In at 2.05 Å (5 O)", "atoms_within_3.5_Å_of_the_moving_O_xyz": "O 0.00 0.00 0.00; Ga -0.47 1.40 -1.03; In 1.29 -0.03 1.59; O -1.74 2.29 0.20; O 1.19 2.19 -1.52; O -0.48 0.82 2.83; Ga -0.74 2.34 1.78; O 3.04 -0.26 0.18; In -0.50 -3.01 -1.38; O 1.52 -1.91 2.40; O -1.59 1.77 -2.47; O -2.08 -1.90 -1.96", "imaginary_wavenumber_cm⁻¹": 42, "over_the_lowest_site_eV": {"r²SCAN": 1.44, "HSE06": 1.44, "DD-PBE0": 1.43, "HISS": 1.46, "HSE06, relaxed": 1.41}, "prefactor_from_r²SCAN's_lowest_site_THz": {"100 °C": 0.092, "200 °C": 0.13, "300 °C": 0.15, "400 °C": 0.17}, "share_of_the_network's_resistance_in_r²SCAN": {"100 °C": "53%", "400 °C": "9%"}, "sets_the_barrier_in": ["r²SCAN", "HSE06, relaxed"]}, {"step": "O moves into the vacancy", "top": "a saddle", "sites": ["InGaZn2", "In3Zn"], "O_moves_Å": 2.24, "film's_change": {"furthest_move": "O by 2.24 Å", "move_over_0.5_Å": "8 O and 1 In", "bonds_broken": "6 In–O and 1 Zn–O", "bonds_made": "2 In–O and 3 Zn–O"}, "moving_O's_metals": "Ga at 1.78 Å (4 O), Zn at 1.93 Å (4 O), In at 2.22 Å (6 O)", "atoms_within_3.5_Å_of_the_moving_O_xyz": "O 0.00 0.00 0.00; Ga 1.66 -0.32 -0.57; Zn -0.98 -1.18 1.17; In -1.05 1.81 0.75; O -2.38 0.02 0.27; O 1.90 1.13 -1.64; In -2.13 -0.46 -1.72; O 0.24 -1.23 2.71; O 2.72 -1.01 0.80; O -0.66 2.82 -1.18; O 0.79 2.45 1.89; O 2.19 -1.65 -1.74; O -0.68 -1.10 -3.01; In 0.41 1.79 -2.87", "imaginary_wavenumber_cm⁻¹": 66, "over_the_lowest_site_eV": {"r²SCAN": 1.51, "HSE06": 1.54, "DD-PBE0": 1.51, "HISS": 1.37, "HSE06, relaxed": 1.55}, "prefactor_from_r²SCAN's_lowest_site_THz": {"100 °C": 0.13, "200 °C": 0.23, "300 °C": 0.31, "400 °C": 0.37}, "share_of_the_network's_resistance_in_r²SCAN": {"100 °C": "23%", "400 °C": "31%"}}, {"step": "O moves into the vacancy", "top": "a saddle", "sites": ["In2Ga", "In2GaZn"], "O_moves_Å": 1.72, "film's_change": {"furthest_move": "O by 1.72 Å", "move_over_0.5_Å": "3 O", "bonds_broken": "3 In–O and 1 Zn–O", "bonds_made": "5 In–O"}, "moving_O's_metals": "Ga at 1.82 Å (4 O), Zn at 2.06 Å (4 O), In at 2.63 Å (6 O)", "atoms_within_3.5_Å_of_the_moving_O_xyz": "O 0.00 0.00 0.00; Ga 0.31 -1.79 -0.08; Zn 1.21 0.95 1.36; In -2.24 0.91 1.02; In -1.03 0.27 -2.49; O -2.02 1.51 -1.10; O 1.22 2.53 0.24; In 2.10 1.41 -1.40; O 1.54 -2.31 1.23; O -1.23 -2.81 -0.31; O 0.38 2.08 -2.43; O -2.98 -1.06 0.77; O 1.19 -2.68 -1.44; O 3.14 -0.28 -0.94; O 0.33 1.35 3.00; In -0.56 3.24 -0.89", "imaginary_wavenumber_cm⁻¹": 90, "over_the_lowest_site_eV": {"r²SCAN": 1.64, "HSE06": 1.69, "DD-PBE0": 1.68, "HISS": 1.7, "HSE06, relaxed": 1.69}, "prefactor_from_r²SCAN's_lowest_site_THz": {"100 °C": 0.57, "200 °C": 0.78, "300 °C": 0.93, "400 °C": 1.0}, "share_of_the_network's_resistance_in_r²SCAN": {"100 °C": "2%", "400 °C": "12%"}}, {"step": "the film rearranges about the defect", "top": "a saddle", "sites": ["InGa3"], "O_moves_Å": 1.55, "film's_change": {"furthest_move": "O by 1.55 Å", "move_over_0.5_Å": "5 O, 1 Ga and 1 In", "bonds_broken": "3 In–O and 1 Ga–O", "bonds_made": "1 In–O and 1 Ga–O"}, "moving_O's_metals": "In at 2.05 Å (5 O), In at 2.08 Å (5 O)", "atoms_within_3.5_Å_of_the_moving_O_xyz": "O 0.00 0.00 0.00; In 1.20 -0.45 1.60; In 0.29 1.17 -1.70; O 2.18 -1.79 0.04; Ga 0.65 -2.72 -0.42; O 0.93 3.03 -0.79; Zn -0.71 1.71 2.76; O -1.65 1.27 -2.62; O 2.56 1.11 1.91; O 2.15 0.42 -2.58; O -1.12 -3.14 -0.67", "imaginary_wavenumber_cm⁻¹": 94, "over_the_lowest_site_eV": {"r²SCAN": 1.61, "HSE06": 1.46, "DD-PBE0": 1.44, "HISS": 1.22, "HSE06, relaxed": 1.47}, "prefactor_from_r²SCAN's_lowest_site_THz": {"100 °C": 0.003, "200 °C": 0.0056, "300 °C": 0.008, "400 °C": 0.0098}, "share_of_the_network's_resistance_in_r²SCAN": {"100 °C": "0%", "400 °C": "0%"}, "sets_the_barrier_in": ["HISS"]}], "long-range_barrier_eV": {"r²SCAN": 1.44, "HSE06": 1.44, "DD-PBE0": 1.42, "HISS": 1.23, "HSE06, relaxed": 1.41}, "its_range_across_methods": {"eV": 0.22, "percent_of_their_mean": 16}, "that_barrier_plus_the_lowest_site's_formation_energy_eV": {"r²SCAN": 2.77, "HSE06": 2.88, "DD-PBE0": 3.58, "HISS": 3.76, "HSE06, relaxed": 2.98}, "plainly_relaxed_vacancies_over_the_lowest_site_in_r²SCAN_eV": {"least": 0.2, "median": 1.55}, "level_(+2/0)_between_the_lowest_forms,_from_the_conduction_edge_eV": {"r²SCAN": 0.59, "HSE06": 0.39, "DD-PBE0": 0.04, "HISS": -0.01, "HSE06, relaxed": 0.34}, "diffusivity": {"100 °C": {"log10_of_D_in_cm²/s": {"r²SCAN": -22.8, "HSE06": -21.4, "DD-PBE0": -21.2, "HISS": -18.6, "HSE06, relaxed": -21.1}, "range_in_decades": 4.2, "log10_of_D_at_the_edge": {"r²SCAN": -22.8, "HSE06": -21.4, "DD-PBE0": -21.2, "HISS": -18.7, "HSE06, relaxed": -21.1}}, "200 °C": {"log10_of_D_in_cm²/s": {"r²SCAN": -18.5, "HSE06": -17.3, "DD-PBE0": -17.1, "HISS": -14.9, "HSE06, relaxed": -17.2}, "range_in_decades": 3.5, "log10_of_D_at_the_edge": {"r²SCAN": -18.5, "HSE06": -17.3, "DD-PBE0": -17.2, "HISS": -15.0, "HSE06, relaxed": -17.2}}, "300 °C": {"log10_of_D_in_cm²/s": {"r²SCAN": -15.7, "HSE06": -14.7, "DD-PBE0": -14.5, "HISS": -12.6, "HSE06, relaxed": -14.7}, "range_in_decades": 3.1, "log10_of_D_at_the_edge": {"r²SCAN": -15.7, "HSE06": -14.7, "HSE06, relaxed": -14.7}}, "400 °C": {"log10_of_D_in_cm²/s": {"r²SCAN": -13.7, "HSE06": -12.9, "HISS": -11.0, "HSE06, relaxed": -12.9}, "range_in_decades": 2.7, "log10_of_D_at_the_edge": {"r²SCAN": -13.7, "HSE06": -12.9, "DD-PBE0": -12.8, "HISS": -11.1, "HSE06, relaxed": -12.9}}}, "Arrhenius_fit_of_D": {"activation_energy_eV": {"r²SCAN": 1.51, "HSE06": 1.41, "DD-PBE0": 1.4, "HISS": 1.26, "HSE06, relaxed": 1.37}, "log10_of_D0_in_cm²/s": {"r²SCAN": -2.4, "HSE06": -2.3, "DD-PBE0": -2.2, "HISS": -1.6, "HSE06, relaxed": -2.6}}, "notes": ["In the search, the defect was undone at 58 minima of charge +2, and gains of up to 0.36 eV were added back at 11 of all 576.", "Of the minima that the fit picked, 4 were passed over for a likely gain of the film's, which wasn't added back.", "In HSE06 and DD-PBE0 the barrier rests on a top that has only the search's energy, moved as the others' were.", "At 1 of the sites and tops that matter the run at the full cutoff failed or moved away, so the search's energy stands in."], "run_times": ["rough r²SCAN relaxations of a search, in our DFT code, 206 runs (168 atoms): 39 to 995 s each on 4 vCPUs (AMD EPYC, Intel Xeon).", "rough r²SCAN searches for saddles, from guesses or nudged elastic bands, with their descents, in our DFT code, 210 runs (167 atoms): 737 to 6,381 s each on 4 vCPUs (AMD EPYC, Intel Xeon).", "rough r²SCAN nudged elastic bands with twice the images, and their saddles and descents, in our DFT code, 11 runs (167 atoms): 517 to 4,166 s each on 8 vCPUs (AMD EPYC, Intel Xeon).", "rough r²SCAN relaxations of a search, in our DFT code, 32 runs (168 atoms): 40 to 972 s each on 8 vCPUs (AMD EPYC, Intel Xeon).", "r²SCAN relaxation and single point, in our DFT code, 5 runs (167 atoms): 165 to 688 s each on 8 vCPUs (AMD EPYC, Intel Xeon).", "single points in HSE06, DD-PBE0, HISS, with the search for lower states, in our DFT code, 16 runs (167 atoms): 40 to 53 s each on one H100.", "HSE06 relaxation and single point, in our DFT code, 5 runs (167 atoms): 24 to 29 s each on one H100.", "the whole cell's rough r²SCAN force constants, by finite differences, in our DFT code, 17 runs (167 atoms): 126 to 259 s each on one H100.", "r²SCAN saddle search and single point, in our DFT code, 11 runs (167 atoms): 183 to 780 s each on 8 vCPUs (AMD EPYC, Intel Xeon).", "HSE06 saddle search and single point, in our DFT code, 11 runs (167 atoms): 28 to 65 s each on one H100.", "the molecule O₂ in each method, in our DFT code (2 atoms): 46 s on one H200."]}